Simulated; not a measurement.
{"material": "One layer of PtSe₂ on one polar layer of CuGaP₂Se₆, in both of its polarities", "series": ["One layer of a semiconductor on one of CuGaP₂Se₆: the semiconductor, and with it the polar layer's strain changes", "One layer of PtSe₂ on one polar layer: the polar layer, and with it that layer's strain changes"], "method": "Plane-wave PAW DFT in VASP, with static nuclei and a dipole correction, for a free-standing stack. It's relaxed in r²SCAN+rVV10 at 600 eV and 6×6 k-points, and again in each of rev-vdW-DF2 and optB86b-vdW, on that method's own lattice. The cell has √3×√3 of the semiconductor, on its own lattice, over 1×1 of the polar layer, which is strained to fit it. Their lattices are 30° apart. HSE06-D3(BJ) gives single points on the r²SCAN+rVV10 structures, at 450 eV and 3×3 k-points. Levels are generalised Kohn–Sham ones, on the mesh and the lines of symmetry, or for HSE06 on its mesh and at the main method's edges and valleys. Spin–orbit coupling is left out unless it's named, and starts with spin were tried in r²SCAN+rVV10. Each layer's type of structure is assumed, and it may never have been made in that form. In each polarity, every registry in which the layers share a threefold axis was roughly relaxed in rev-vdW-DF2, with the semiconductor as it is and turned by 60°, and all methods take the lowest. No lower symmetry was tried. The FFT grids are set by hand, so that compared runs share them, and VASP warns wherever one is under its accurate size.", "definitions": "The binding energy is against the layers alone on the same lattice, per area of one interface, and a spacing is between the facing planes of atoms. The potential's step is the electrostatic potential in the vacuum above less that below, and so is positive where the dipole points up. An electron's vacuum level is that much higher below than above. The polarisation is the dipole per area, which is ε₀ times the step. The moved electrons are those that cross the middle of a gap as the layers are put together. A layer's edge is its highest filled or lowest empty state that lies mostly on its atoms, and is null if under 70% of that state does, if it may be a nearly free state, if the filled and empty bands cross, or if none was among the calculated bands.", "known_errors": ["These junctions weren't checked against measurements. The polar layer's strain moves its band edges, and a real junction would have a moiré in its place.", "These methods' gaps, HSE06's included, are usually under a free layer's quasiparticle gap, so they can close the gap, and move charge across it, where a real junction wouldn't."], "doubts": ["HSE06-D3(BJ)'s energy between the polarities is probably too large. In the first four junctions with Cu it was about twice r²SCAN+rVV10's, and nearly all from D3's pairwise term."], "layers_from_the_bottom": [{"layer": "CuGaP₂Se₆", "structure": "of CuInP₂S₆'s type", "r²SCAN+rVV10": {"own_lattice_constant_A": 6.317, "strain_percent": 1.1, "size_of_its_own_step_V": 0.354}}, {"layer": "PtSe₂", "structure": "octahedral (T)", "r²SCAN+rVV10": {"own_lattice_constant_A": 3.687, "strain_percent": 0.0, "size_of_its_own_step_V": 0.0}}], "polarities": {"its dipole towards the semiconductor, which lies on its side with the Cu": {"binding_energy_meV_per_A2": {"r²SCAN+rVV10": 18.78}, "spacing_A": {"r²SCAN+rVV10": 3.15, "rev-vdW-DF2": 2.69, "optB86b-vdW": 2.69}, "potential's_step_V": {"r²SCAN+rVV10": 0.221, "rev-vdW-DF2": 0.275, "optB86b-vdW": 0.287, "HSE06-D3(BJ)": 0.275}, "electrons_moved_up_to_the_semiconductor_1e12_per_cm2": {"r²SCAN+rVV10": [5.53]}, "gap_eV": {"r²SCAN+rVV10": 1.339, "rev-vdW-DF2": 0.957, "rev-vdW-DF2 with spin–orbit coupling": 0.876, "optB86b-vdW": 0.977, "HSE06": 1.83}, "valence_and_conduction_edges_against_the_vacuum_above_eV": {"r²SCAN+rVV10": [-5.887, -4.548], "rev-vdW-DF2": [-5.657, -4.701], "rev-vdW-DF2 with spin–orbit coupling": [-5.56, -4.684], "optB86b-vdW": [-5.613, -4.636], "HSE06": [-6.104, -4.274]}, "their_places_in_the_common_cell's_folded_zone": {"r²SCAN+rVV10": ["Γ, with 86% and 14% on the layers from the bottom", "Γ, with 88% and 12% on the layers from the bottom"], "rev-vdW-DF2 with spin–orbit coupling": ["0.67 of the way from Γ to M, with 34% and 66% on the layers from the bottom", "Γ, with 74% and 26% on the layers from the bottom"], "HSE06": ["Γ, with 8% and 92% on the layers from the bottom", "Γ, with 89% and 11% on the layers from the bottom"]}, "alignment": {"r²SCAN+rVV10": "straddling, with the valence edge on the polar layer and the conduction edge on the polar layer", "rev-vdW-DF2": "mixed, with the valence edge on both and the conduction edge on the polar layer", "rev-vdW-DF2 with spin–orbit coupling": "mixed, with the valence edge on both and the conduction edge on the polar layer", "optB86b-vdW": "mixed, with the valence edge on both and the conduction edge on the polar layer", "HSE06": "staggered, with the valence edge on the semiconductor and the conduction edge on the polar layer"}, "semiconductor's_valence_and_conduction_edges_over_the_polar_layer's_eV": {"r²SCAN+rVV10": [-0.024, 0.138], "rev-vdW-DF2": [null, 0.101], "rev-vdW-DF2 with spin–orbit coupling": [null, 0.087], "optB86b-vdW": [null, 0.099], "HSE06": [0.116, 0.085]}, "semiconductor's_edges_against_the_vacuum_below_the_polar_layer_eV": {"r²SCAN+rVV10": [-6.131, -4.63], "rev-vdW-DF2": [null, -4.874], "rev-vdW-DF2 with spin–orbit coupling": [null, -4.88], "optB86b-vdW": [null, -4.823], "HSE06": [-6.379, -4.464]}}, "its dipole away from the semiconductor, which lies on its side without the Cu": {"binding_energy_meV_per_A2": {"r²SCAN+rVV10": 17.24}, "spacing_A": {"r²SCAN+rVV10": 3.15, "rev-vdW-DF2": 2.95, "optB86b-vdW": 2.96}, "potential's_step_V": {"r²SCAN+rVV10": -0.517, "rev-vdW-DF2": -0.448, "optB86b-vdW": -0.451, "HSE06-D3(BJ)": -0.489}, "electrons_moved_up_to_the_semiconductor_1e12_per_cm2": {"r²SCAN+rVV10": [5.29]}, "gap_eV": {"r²SCAN+rVV10": 0.951, "rev-vdW-DF2": 0.483, "optB86b-vdW": 0.508, "HSE06": 1.368}, "valence_and_conduction_edges_against_the_vacuum_above_eV": {"r²SCAN+rVV10": [-5.947, -4.996], "rev-vdW-DF2": [-5.778, -5.295], "optB86b-vdW": [-5.737, -5.229], "HSE06": [-6.112, -4.744]}, "their_places_in_the_common_cell's_folded_zone": {"r²SCAN+rVV10": ["0.73 of the way from Γ to M, with 14% and 86% on the layers from the bottom", "Γ, with 96% and 4% on the layers from the bottom"], "rev-vdW-DF2 with spin–orbit coupling": ["0.67 of the way from Γ to M, with 17% and 83% on the layers from the bottom", "Γ, with 91% and 9% on the layers from the bottom"], "HSE06": ["Γ, with 0% and 100% on the layers from the bottom", "Γ, with 97% and 3% on the layers from the bottom"]}, "alignment": {"r²SCAN+rVV10": "staggered, with the valence edge on the semiconductor and the conduction edge on the polar layer", "rev-vdW-DF2": "staggered, with the valence edge on the semiconductor and the conduction edge on the polar layer", "rev-vdW-DF2 with spin–orbit coupling": "staggered, with the valence edge on the semiconductor and the conduction edge on the polar layer", "optB86b-vdW": "staggered, with the valence edge on the semiconductor and the conduction edge on the polar layer", "HSE06": "staggered, with the valence edge on the semiconductor and the conduction edge on the polar layer"}, "semiconductor's_valence_and_conduction_edges_over_the_polar_layer's_eV": {"r²SCAN+rVV10": [0.241, 0.627], "rev-vdW-DF2": [null, 0.761], "rev-vdW-DF2 with spin–orbit coupling": [0.414, 0.746], "optB86b-vdW": [0.332, 0.754], "HSE06": [0.442, 0.597]}, "semiconductor's_edges_against_the_vacuum_below_the_polar_layer_eV": {"r²SCAN+rVV10": [-5.43, -3.851], "rev-vdW-DF2": [-5.33, -4.086], "rev-vdW-DF2 with spin–orbit coupling": [-5.213, -4.09], "optB86b-vdW": [-5.287, -4.024], "HSE06": [-5.622, -3.657]}}}, "changes_as_the_dipole_turns_towards_the_semiconductor": {"energy_meV_per_A2": {"r²SCAN+rVV10": -1.54, "rev-vdW-DF2": -1.27, "optB86b-vdW": -1.18, "HSE06-D3(BJ)": -3.8}, "methods_agree_on_the_lower_polarity": "yes", "potential's_step_V": {"r²SCAN+rVV10": 0.738, "rev-vdW-DF2": 0.723, "optB86b-vdW": 0.737, "HSE06-D3(BJ)": 0.765}, "mean_electrostatic_potential_at_the_semiconductor's_atoms_over_the_polar_layer's_V": {"r²SCAN+rVV10": 0.393, "rev-vdW-DF2": 0.451, "rev-vdW-DF2 with spin–orbit coupling": 0.445, "optB86b-vdW": 0.459, "HSE06": 0.421}, "semiconductor's_valence_edge_over_the_polar_layer's_eV": {"r²SCAN+rVV10": -0.265, "HSE06": -0.326, "methods_agree_on_the_sign": "yes"}, "semiconductor's_conduction_edge_over_the_polar_layer's_eV": {"r²SCAN+rVV10": -0.489, "rev-vdW-DF2": -0.66, "rev-vdW-DF2 with spin–orbit coupling": -0.659, "optB86b-vdW": -0.655, "HSE06": -0.513, "methods_agree_on_the_sign": "yes"}}, "r²SCAN+rVV10_structure_with_the_dipole_towards_the_semiconductor": {"cell_A": [[5.5308, -3.1932, 0.0], [5.5308, 3.1932, 0.0], [0.0, 0.0, 24.0]], "fractional_positions": {"Cu": "0.0000 0.0000 0.4425", "Ga": "0.3333 0.3333 0.3667", "P": "0.6667 0.6667 0.4240; 0.6667 0.6667 0.3313", "Se": "0.6244 0.0214 0.4493; 0.3402 0.0019 0.3073; 0.3542 0.6244 0.4493; 0.6578 0.3402 0.3073; 0.0214 0.3542 0.4493; 0.0019 0.6578 0.3073; 0.0000 0.0000 0.5805; 0.6661 0.0003 0.6915; 0.3333 0.3333 0.5813; 0.0003 0.3336 0.6915; 0.6667 0.6667 0.5811; 0.3336 0.6661 0.6915", "Pt": "0.3334 0.0000 0.6360; 0.6666 0.3334 0.6360; 0.0000 0.6666 0.6360"}}, "run_times": ["r²SCAN+rVV10 relaxation in VASP, 2 runs (3 atoms): 47 to 155 s each on 8 vCPUs (AMD EPYC).", "r²SCAN+rVV10 relaxation in VASP, 3 runs (10 atoms): 1,620 to 1,849 s each on 16 vCPUs (AMD EPYC, Intel Xeon).", "rev-vdW-DF2 relaxation in VASP (3 atoms): 85 s on 8 vCPUs (AMD EPYC).", "rev-vdW-DF2 relaxation in VASP, 19 runs (10 to 19 atoms): 326 to 1,966 s each on 16 vCPUs (AMD EPYC, Intel Xeon).", "r²SCAN+rVV10 relaxation in VASP, 3 runs (19 atoms): 864 to 1,928 s each on 32 vCPUs (AMD EPYC).", "r²SCAN+rVV10 single point and bands in VASP, 2 runs (19 atoms): 856 to 1,180 s each on 32 vCPUs (AMD EPYC).", "r²SCAN+rVV10 single points in VASP (9 atoms): 328 s on 16 vCPUs (AMD EPYC).", "rev-vdW-DF2 single point and bands in VASP, 2 runs (19 atoms): 536 to 588 s each on 32 vCPUs (AMD EPYC).", "rev-vdW-DF2 single point and bands with spin–orbit coupling in VASP, 2 runs (19 atoms): 3,503 to 4,294 s each on 32 vCPUs (AMD EPYC).", "rev-vdW-DF2 single points in VASP (9 atoms): 517 s on 8 vCPUs (AMD EPYC).", "optB86b-vdW relaxation in VASP (3 atoms): 74 s on 8 vCPUs (Intel Xeon).", "optB86b-vdW relaxation in VASP, 5 runs (10 to 19 atoms): 994 to 1,911 s each on 16 vCPUs (AMD EPYC, Intel Xeon).", "optB86b-vdW single point and bands in VASP, 2 runs (19 atoms): 573 to 716 s each on 32 vCPUs (AMD EPYC, Intel Xeon).", "optB86b-vdW single points in VASP (9 atoms): 416 s on 8 vCPUs (Intel Xeon).", "r²SCAN+rVV10 single points with spin in VASP, 2 runs (19 atoms): 1,411 to 1,463 s each on 32 vCPUs (AMD EPYC, Intel Xeon).", "r²SCAN+rVV10 single points of the layers, together and alone, in VASP, 2 runs (19 atoms): 1,198 to 1,615 s each on 32 vCPUs (AMD EPYC, Intel Xeon).", "HSE06-D3(BJ) single point in VASP, 2 runs (19 atoms): 886 to 936 s each on 32 vCPUs (AMD EPYC)."]}